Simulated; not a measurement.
{"material": "R-3m Ba₃As₂O₈(0001) on R-3 CaSnF₆(01-12)", "family": "junctions of semiconductors and insulators", "design": {"substrate": "CaSnF6", "film": "Ba3As2O8", "fit": 1}, "method": "One abrupt interface between two stoichiometric slabs in vacuum, at 0 K, with the film strained to the substrate. Indices are on the axes of each space group's standard setting. Each crystal was relaxed beforehand in r²SCAN+rVV10 in VASP. The learned potential PET-MAD ranked its faces and endings, and with D3 chose the arrangement, and but for magnetic metals and some other magnets set the film's thinning and inner displacements and each slab's far face, which DFT holds as they are. r²SCAN+rVV10 in our DFT code (PAW, 480 eV, dipole correction) relaxed up to 6 Å on each side of the interface, and the same atoms of each slab alone, for up to three pairs of endings. The values are those of the pair with the highest work of separation less the cost of its two cuts, which is the potential's less what the bare slabs gain in DFT. Band edges are those of the unstrained bulk crystals in HSE06, plus any spin–orbit shift from r²SCAN in VASP, lined up by the atoms' potentials in each slab's middle, and followed to the interface along any field there.", "check_against_measurements": {"summary": "The valence offsets were compared with published measurements on 103 pairs, whatever face was measured, and the conduction offsets on 40, many of them derived from measured gaps. They were 0.91 and 0.93 eV off (root mean square). Half of the valence offsets were within 0.38 eV, but 19 missed by over 1 eV, and the worst by 3.9 eV. Sorted afterwards, those with a face that is said to be made neutral by a partly filled plane, or with a warning of a field, did no better than predicting no change, and those with a gap of over 6 eV were about 1.2 eV off. The work and the dipole are unchecked. About a fifth of the library was added after this comparison: most of its magnets, ordered alloys and semimetals, every crystal of over 24 atoms, and those with Pr, Nd or a noble gas.", "properties": {"valence offset": {"bar": "missed, with a mean error in a change of 0.92 eV, against a bar of 0.35 and 1.76 for predicting no change", "least_change_taken_as_resolved": "0.95 eV"}, "conduction offset": {"bar": "missed, with a mean error in a change of 0.70 eV, against a bar of 0.35 and 1.42 for predicting no change", "least_change_taken_as_resolved": "0.95 eV"}}}, "known_limit": "Our DFT code often warns that a k-mesh, which is shifted off Γ, lacks the crystal's symmetry. For 107 bulk crystals with that warning, the HSE06 gaps were within 0.1 eV of VASP's. Its effect on the slabs is untested.", "warnings": ["Nothing tests how far the two crystals would react in time, or whether this interface could be grown. Other faces, endings or oxygen contents can give very different values."], "caution": "Some of these results are doubtful; see the notes after them.", "substrate": {"formula": "CaSnF6", "space_group": "R-3", "lattice_lengths_A": [5.176, 5.176, 15.222], "face": "(01-12)", "cells_in_the_ending": 1, "outer_planes_before_relaxing": "F, F₂ at 1.2 Å, CaSn at 1.8 Å, F₂ at 2.4 Å (the cut goes through a plane of F₂, and leaves it partly filled, with F)", "on_the_relaxed_bare_face": "each element's outermost atom lies at a depth of 0.0 Å for F, 1.7 Å for Sn and 1.8 Å for Ca", "hse06_gap_eV": 7.97, "r2scan_rvv10_gap_without_spin_orbit_coupling_eV": 6.47, "spin_orbit_coupling_included": true, "bare_ionisation_energy_eV": 11.69, "bare_electron_affinity_eV": 3.72}, "film": {"formula": "Ba3As2O8", "space_group": "R-3m", "lattice_lengths_A": [5.752, 5.752, 21.204], "face": "(0001)", "cells_in_the_ending": 1, "outer_planes_before_relaxing": "Ba, O₃ at 0.6 Å, As at 1.1 Å, BaO₂ at 2.7 Å", "on_the_relaxed_bare_face": "each element's outermost atom lies at a depth of 0.0 Å for Ba, 0.4 Å for O and 1.0 Å for As", "note": "The lattice lengths are the unstrained crystal's, and the bare levels the strained film's.", "hse06_gap_eV": 6.27, "r2scan_rvv10_gap_without_spin_orbit_coupling_eV": 5.1, "spin_orbit_coupling_included": true, "bare_ionisation_energy_eV": 5.81, "bare_electron_affinity_eV": -0.46}, "fit": "2 cells of Ba₃As₂O₈(0001) on 2 of CaSnF₆(01-12), with [1-210] along [01-1-1], in 61.0 Å² and 158 atoms; the film is strained by +3.9% and +2.4% in the plane and −1.7% along its normal", "values": {"valence_offset_eV": 2.92, "conduction_offset_eV": 1.22, "work_of_separation_J_per_m2": 0.4, "shortest_distance_across_A": 2.41, "interface_dipole_eV": -2.95, "alignment": "staggered (type II), with the lower conduction edge in CaSnF₆ and the higher valence edge in Ba₃As₂O₈"}, "standard_errors": {}, "definitions": {"valence_offset_eV": "The film's valence edge less the substrate's.", "conduction_offset_eV": "The film's conduction edge less the substrate's.", "work_of_separation_J_per_m2": "The energy to part the interface into two relaxed slabs, with the film still strained.", "shortest_distance_across_A": "The shortest distance between an atom of the substrate and one of the film.", "interface_dipole_eV": "How far joining raises the film's levels against the substrate's, from where a common vacuum level puts them."}, "search": ["the learned potential PET-MAD, with D3's dispersion, relaxed 32 placings, and has a work of separation of 0.48 J/m² for this one", "CaSnF₆ ends, before relaxing and in one cell of its face, in F, F₂ at 1.2 Å, CaSn at 1.8 Å, F₂ at 2.4 Å (the cut goes through a plane of F₂, and leaves it partly filled, with F)", "Ba₃As₂O₈ ends, before relaxing and in one cell of its face, in Ba, O₃ at 0.6 Å, As at 1.1 Å, BaO₂ at 2.7 Å"], "other_endings": [], "bonding": "shortest distance across 2.41 Å (O–Ca, the film's atom first); contacts within 1.17 times their covalent radii and 0.7 Å of both atoms' shortest: O–Ca 1.6 per nm² at 2.41 Å, Ba–F 6.6 per nm² at 2.65–2.93 Å", "structure": {"cell_A": [[0.0, 5.889, 0.0], [-10.353, 0.0, 0.0], [0.0, 0.0, 53.76]], "symbols": "F F F Ca Sn F F F F F F Ca Sn F F F F F F Ca Sn F F F F F F Ca Sn F F F F F F Ca Sn F F F F F F Ca Sn F F F F F F Ca Sn F F F F F F Ca Sn F F F F F F Ca Sn F F F F F F Ca Sn F F F Ba O O O As O Ba O As O O O Ba Ba O O O As O Ba O As O O O Ba Ba O O O As O Ba O As O O O Ba Ba O O O As O Ba O As O O O Ba Ba O O O As O Ba O As O O O Ba Ba O O O As O Ba O As O O O Ba", "substrate_atoms": 80, "positions_from_the_learned_potential_A": [[-1.66, 5.85, 6.91], [-3.41, 3.86, 8.03], [-4.14, 0.7, 8.09], [-5.11, 2.58, 8.71], [-2.53, 5.56, 8.6], [-0.99, 4.45, 9.22], [-1.74, 1.38, 9.25], [-3.29, 5.27, 10.41], [-4.36, 2.3, 10.77], [-0.8, 0.3, 11.95], [-1.59, 3.02, 11.96], [-2.59, 4.95, 12.54], [-5.18, 2.01, 12.54], [-3.58, 1.0, 13.13], [-4.38, 3.71, 13.14], [-0.79, 1.7, 14.33], [-1.79, 4.59, 14.62], [-3.39, 2.58, 15.81], [-4.18, 5.29, 15.81], [-5.18, 1.34, 16.4], [-2.59, 4.28, 16.4], [-0.99, 3.27, 16.99], [-1.79, 0.1, 17.0], [-3.38, 3.98, 18.19], [-4.38, 0.97, 18.48], [-0.8, 4.85, 19.67], [-1.6, 1.68, 19.68], [-2.59, 3.61, 20.27], [-5.18, 0.67, 20.27], [-3.62, 5.52, 20.91], [-4.36, 2.35, 20.91], [-0.84, 0.38, 22.06], [-1.8, 3.26, 22.41], [-3.44, 1.2, 23.47], [-4.21, 4.0, 23.6], [-5.24, 0.02, 24.09], [-2.65, 2.9, 24.14], [-1.12, 1.82, 24.82], [-1.8, 4.57, 24.82], [-3.55, 2.5, 25.81], [-6.84, 5.85, 6.91], [-8.59, 3.86, 8.03], [-9.32, 0.7, 8.09], [-10.29, 2.58, 8.71], [-7.7, 5.56, 8.6], [-6.17, 4.45, 9.22], [-6.91, 1.38, 9.25], [-8.47, 5.27, 10.41], [-9.54, 2.3, 10.77], [-5.98, 0.3, 11.95], [-6.76, 3.02, 11.96], [-7.76, 4.95, 12.54], [-10.35, 2.01, 12.54], [-8.76, 1.0, 13.13], [-9.55, 3.71, 13.14], [-5.97, 1.7, 14.33], [-6.97, 4.59, 14.62], [-8.57, 2.58, 15.81], [-9.36, 5.29, 15.81], [-10.35, 1.34, 16.4], [-7.76, 4.28, 16.4], [-6.17, 3.27, 16.99], [-6.96, 0.1, 17.0], [-8.56, 3.98, 18.19], [-9.56, 0.97, 18.48], [-5.98, 4.85, 19.67], [-6.77, 1.68, 19.68], [-7.76, 3.61, 20.27], [-10.35, 0.67, 20.27], [-8.8, 5.53, 20.91], [-9.53, 2.34, 20.93], [-6.0, 0.37, 22.07], [-6.97, 3.25, 22.39], [-8.65, 1.2, 23.59], [-9.35, 4.01, 23.51], [-0.1, 5.85, 24.07], [-7.81, 2.92, 24.12], [-6.25, 1.89, 24.75], [-6.94, 4.59, 24.85], [-8.7, 2.79, 25.84], [-5.82, 1.25, 46.85], [-3.32, 2.82, 46.44], [-3.3, 5.59, 46.42], [-5.71, 4.22, 46.4], [-4.1, 4.2, 45.84], [-5.84, 1.28, 44.45], [-2.38, 1.26, 44.4], [-4.07, 4.19, 44.15], [-5.83, 1.27, 42.76], [-1.48, 5.6, 42.23], [-1.43, 2.81, 42.22], [-4.22, 1.23, 42.24], [-4.11, 4.21, 41.65], [-2.37, 1.26, 40.07], [-5.0, 5.76, 39.49], [-5.05, 2.65, 39.5], [-2.27, 4.24, 39.48], [-5.83, 1.26, 38.92], [-2.39, 1.28, 37.54], [-4.1, 4.21, 37.38], [-0.64, 4.19, 37.23], [-2.38, 1.27, 35.84], [-3.21, 2.66, 35.28], [-3.16, 5.76, 35.27], [-0.76, 1.23, 35.29], [-5.84, 1.27, 34.7], [-4.1, 4.2, 33.12], [-1.58, 5.77, 32.61], [-1.57, 2.68, 32.57], [-3.99, 1.31, 32.62], [-2.38, 1.27, 32.05], [-4.26, 4.5, 30.64], [-5.72, 1.14, 30.37], [-2.43, 1.24, 30.37], [-4.1, 4.27, 28.96], [-4.73, 5.64, 28.18], [-5.0, 2.91, 28.51], [-2.48, 4.08, 28.53], [-2.29, 1.36, 27.92], [-0.65, 4.19, 46.85], [-8.5, 5.76, 46.44], [-8.48, 2.64, 46.42], [-0.53, 1.28, 46.4], [-9.28, 1.26, 45.84], [-0.67, 4.22, 44.45], [-7.56, 4.21, 44.4], [-9.25, 1.24, 44.15], [-0.65, 4.21, 42.76], [-6.66, 2.66, 42.23], [-6.61, 5.76, 42.22], [-9.39, 4.17, 42.24], [-9.29, 1.27, 41.65], [-7.55, 4.2, 40.07], [-10.18, 2.81, 39.49], [-10.22, 5.6, 39.5], [-7.44, 1.3, 39.48], [-0.65, 4.2, 38.92], [-7.57, 4.22, 37.54], [-9.28, 1.26, 37.38], [-5.81, 1.25, 37.23], [-7.56, 4.21, 35.84], [-8.38, 5.6, 35.28], [-8.34, 2.81, 35.27], [-5.94, 4.17, 35.29], [-0.66, 4.21, 34.7], [-9.28, 1.26, 33.12], [-6.73, 2.78, 32.56], [-6.76, 5.58, 32.62], [-9.16, 4.14, 32.63], [-7.56, 4.18, 32.05], [-9.45, 0.95, 30.65], [-0.57, 4.32, 30.38], [-7.62, 4.21, 30.37], [-9.28, 1.19, 28.97], [-10.03, 2.64, 28.54], [-10.07, 5.8, 28.18], [-7.65, 1.23, 28.52], [-7.52, 4.06, 27.92]], "relaxed_positions_A": [[-1.66, 5.85, 6.91], [-3.41, 3.86, 8.03], [-4.14, 0.7, 8.09], [-5.11, 2.58, 8.71], [-2.53, 5.56, 8.6], [-0.99, 4.45, 9.22], [-1.74, 1.38, 9.25], [-3.29, 5.27, 10.41], [-4.36, 2.3, 10.77], [-0.8, 0.3, 11.95], [-1.59, 3.02, 11.96], [-2.59, 4.95, 12.54], [-5.18, 2.01, 12.54], [-3.58, 1.0, 13.13], [-4.38, 3.71, 13.14], [-0.79, 1.7, 14.33], [-1.79, 4.59, 14.62], [-3.39, 2.58, 15.81], [-4.18, 5.29, 15.81], [-5.18, 1.34, 16.4], [-2.59, 4.28, 16.4], [-0.99, 3.27, 16.99], [-1.79, 0.1, 17.0], [-3.38, 3.98, 18.19], [-4.38, 0.97, 18.48], [-0.8, 4.85, 19.67], [-1.6, 1.68, 19.68], [-2.59, 3.61, 20.27], [-5.18, 0.67, 20.27], [-3.58, 5.54, 20.82], [-4.41, 2.41, 20.8], [-0.68, 0.38, 22.09], [-1.77, 3.33, 22.35], [-3.54, 1.34, 23.07], [-4.12, 4.22, 23.72], [-5.19, 0.31, 24.27], [-2.7, 2.87, 23.99], [-1.34, 1.61, 24.76], [-1.72, 4.32, 24.91], [-3.87, 2.11, 25.41], [-6.84, 5.85, 6.91], [-8.59, 3.86, 8.03], [-9.32, 0.7, 8.09], [-10.29, 2.58, 8.71], [-7.7, 5.56, 8.6], [-6.17, 4.45, 9.22], [-6.91, 1.38, 9.25], [-8.47, 5.27, 10.41], [-9.54, 2.3, 10.77], [-5.98, 0.3, 11.95], [-6.76, 3.02, 11.96], [-7.76, 4.95, 12.54], [-10.35, 2.01, 12.54], [-8.76, 1.0, 13.13], [-9.55, 3.71, 13.14], [-5.97, 1.7, 14.33], [-6.97, 4.59, 14.62], [-8.57, 2.58, 15.81], [-9.36, 5.29, 15.81], [-10.35, 1.34, 16.4], [-7.76, 4.28, 16.4], [-6.17, 3.27, 16.99], [-6.96, 0.1, 17.0], [-8.56, 3.98, 18.19], [-9.56, 0.97, 18.48], [-5.98, 4.85, 19.67], [-6.77, 1.68, 19.68], [-7.76, 3.61, 20.27], [-10.35, 0.67, 20.27], [-8.68, 5.6, 20.71], [-9.53, 2.38, 20.86], [-5.91, 0.36, 22.1], [-6.89, 3.05, 22.28], [-8.91, 1.4, 23.74], [-9.22, 4.32, 23.03], [0.11, 5.68, 24.7], [-7.96, 3.11, 23.9], [-6.61, 2.04, 24.87], [-6.91, 4.71, 24.59], [-9.11, 3.6, 25.43], [-5.84, 1.18, 46.3], [-3.34, 2.75, 45.88], [-3.32, 5.52, 45.87], [-5.72, 4.16, 45.85], [-4.12, 4.14, 45.29], [-5.86, 1.21, 43.9], [-2.4, 1.2, 43.85], [-4.09, 4.12, 43.6], [-5.85, 1.21, 42.21], [-1.5, 5.54, 41.67], [-1.45, 2.75, 41.66], [-4.23, 1.16, 41.68], [-4.13, 4.15, 41.09], [-2.39, 1.19, 39.51], [-5.02, 5.7, 38.93], [-5.06, 2.59, 38.94], [-2.28, 4.18, 38.92], [-5.84, 1.19, 38.37], [-2.41, 1.22, 36.98], [-4.12, 4.14, 36.83], [-0.65, 4.13, 36.67], [-2.4, 1.21, 35.29], [-3.22, 2.59, 34.73], [-3.18, 5.7, 34.72], [-0.78, 1.16, 34.73], [-5.85, 1.21, 34.14], [-4.12, 4.14, 32.57], [-1.59, 5.73, 32.01], [-1.55, 2.63, 32.02], [-4.0, 1.28, 32.07], [-2.4, 1.24, 31.51], [-4.22, 4.59, 30.04], [-5.74, 1.06, 29.85], [-2.48, 1.3, 29.84], [-4.07, 4.25, 28.38], [-4.81, 5.52, 27.5], [-4.88, 2.81, 28.03], [-2.45, 4.14, 27.93], [-2.31, 1.35, 27.43], [-0.66, 4.13, 46.3], [-8.51, 5.7, 45.88], [-8.49, 2.58, 45.87], [-0.55, 1.22, 45.85], [-9.29, 1.2, 45.29], [-0.68, 4.16, 43.9], [-7.58, 4.14, 43.85], [-9.26, 1.18, 43.6], [-0.67, 4.15, 42.21], [-6.67, 2.59, 41.67], [-6.63, 5.7, 41.66], [-9.41, 4.11, 41.68], [-9.3, 1.21, 41.09], [-7.57, 4.14, 39.51], [-10.19, 2.75, 38.93], [-10.24, 5.54, 38.94], [-7.46, 1.24, 38.92], [-0.67, 4.14, 38.37], [-7.59, 4.16, 36.98], [-9.3, 1.2, 36.83], [-5.83, 1.19, 36.67], [-7.57, 4.15, 35.29], [-8.4, 5.54, 34.73], [-8.35, 2.75, 34.72], [-5.96, 4.11, 34.73], [-0.68, 4.15, 34.14], [-9.29, 1.19, 32.57], [-6.74, 2.7, 31.99], [-6.79, 5.52, 32.04], [-9.18, 4.06, 32.02], [-7.56, 4.11, 31.49], [-9.57, 0.67, 29.81], [-0.6, 4.23, 29.86], [-7.56, 4.13, 29.81], [-9.29, 1.15, 28.21], [-9.98, 2.67, 27.97], [-10.05, 5.98, 27.08], [-7.63, 1.17, 27.87], [-7.33, 3.97, 27.4]], "largest_force_eV_per_A": 0.078}, "notes_on_the_results": {"warnings": ["CaSnF₆'s bare levels, and so the dipole, are those of its partly filled plane, and may be far from a real surface's. So may the line-up, where the crystals hardly bond.", "The joined cell has rearranged, moving an atom of F in CaSnF₆ by 1.2 Å, and another search could end elsewhere."]}, "run_times": ["structure search with the learned potential PET-MAD and D3 (158 atoms): 325 s on 16 vCPUs (Intel Xeon).", "r²SCAN+rVV10 potentials and edges of a bulk crystal in our DFT code, 2 runs (8 to 13 atoms): 6 to 8 s each on 16 vCPUs (AMD EPYC).", "HSE06 band edges of a bulk crystal in our DFT code, 2 runs (8 to 13 atoms): 7 to 15 s each on 16 vCPUs (AMD EPYC).", "r²SCAN+rVV10 relaxation of a slab in our DFT code, 3 runs (78 to 158 atoms): 86 to 2,471 s each on 16 vCPUs (Intel Xeon).", "r²SCAN+rVV10 single point of a slab in our DFT code, 3 runs (78 to 158 atoms): 39 to 189 s each on 16 vCPUs (Intel Xeon)."]}